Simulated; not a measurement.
{"formula": "AgS", "space_group": "Cmcm", "property": "orbital make-up of the electronic states", "method": {"name": "r²SCAN, with Löwdin's projections of the states", "program": "our DFT code", "known_error": "In our tests on 61 crystals, our DFT code and VASP agreed within 0.05 eV on a centre and 1 point on a share nine times in ten, but another choice of orbitals often changes a share by 10 to 60% of itself, and typically moves a centre by 0.1 eV, or by 0.3 for an early metal's d and 0.7 for a metal's p."}, "notes": ["Our DFT code projects the states on free atoms' orbitals, made orthogonal by Löwdin's method, and our own script averages over energy, so counts and shares are approximate.", "A shell's centre is the mean energy of the middle 80% of its filled states, over all its element's atoms, and its marks are the means around their 10% and 90% points. Its count includes its share of the bonds, so a formally empty shell has one too.", "Energies are from the Fermi level, and states are counted down to −12 eV, or −17 for S 3p. A shell may have gaps between its marks, so its centre is a mean and needn't be a level. Weight in a distant band can pull a mark far out, and the centre too.", "Densities of states are of both spins, and are converged to about 5%, except beside narrow peaks and in dips. Those at the Fermi level are averaged over about 0.1 eV, so beside a steep edge they take in its tail.", "The rest of the states lies in shells that aren't named, such as most elements' outer s, or in no orbital, as between the atoms. Most metals' empty p shells aren't projected on, so their neighbours' counts and shares take in part of that weight."], "values": {"filled_shells": {"Ag 4d": {"electrons_per_atom": 9.8, "centre_eV": -3.78, "lower_mark_eV": -5.3, "upper_mark_eV": -2.0}, "S 3p": {"electrons_per_atom": 4.6, "centre_eV": -3.7, "lower_mark_eV": -6.2, "upper_mark_eV": -0.6}}, "states_at_the_fermi_level_per_eV_per_atom": 0.31, "mean_states_per_eV_per_atom_in_ranges_from_the_fermi_level": {"−1.5 to 0 eV": 0.59, "−0.3 to 0 eV": 0.38, "0 to 0.3 eV": 0.28, "0 to 1.5 eV": 0.11}, "shares_at_the_fermi_level_percent": {"S 3p": 68, "Ag 4d": 26, "the rest": 6}, "states_at_the_fermi_level_per_eV_per_atom_of_its_element": {"Ag 4d": 0.16, "S 3p": 0.42}}, "structure": {"cell": {"a": 4.138, "b": 7.286, "c": 17.483}, "sites": [["Ag", "4c", 0, 0.0917, 0.25], ["Ag", "8f", 0, 0.1579, 0.606], ["S", "4c", 0, 0.7609, 0.25], ["S", "8f", 0, 0.4935, 0.5589]], "relaxed_in": "r²SCAN", "starting_structure": "a guess, made by putting other elements into another crystal's structure, and relaxing or resizing it with learned potentials"}, "ground_state": {"method": "r²SCAN", "program": "our DFT code", "energy_above_hull_meV_per_atom": 37, "magnetic_order": "none"}, "notes_on_the_results": {"notes": ["Within 1.5 eV of the Fermi level the density of states, per eV and atom and averaged over about 0.1 eV, is highest (0.80) at −0.45 eV. Unaveraged, it is under 0.002, as in a gap or a very light band, from about +0.93 to +1.18 eV."]}, "run_times": {"this_property": ["Our DFT code, r²SCAN single point with density of states (12 atoms, 300 k-points, 1,296-point k-mesh for the density of states): 24 s on 16 vCPUs (AMD EPYC)."]}}